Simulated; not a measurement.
{"formula": "InP5", "space_group": "Pmc2_1", "property": "Bader charges", "method": {"name": "r²SCAN+rVV10, with Bader's analysis of the density", "program": "our DFT code", "known_error": "In our tests on over 100 crystals, our DFT code's and VASP's mean charges of an element differed by 0.01 e in the median, and by about 0.3 e at most, in perchlorates, where our DFT code's match a calculation with all the electrons."}, "notes": ["Sites are numbered by element in the order of the structure's list, and are given only where an element's atoms differ by 0.05 e or more.", "A Bader charge is not an oxidation state: in a salt it's usually smaller, and in an alloy it also counts how the atoms share the space.", "Our own script averages the atoms' charges, and gives any maximum of the density on a bond between two like atoms of a non-metal or metalloid to those atoms."], "caution": "The crystal's structure or ground state is in some doubt; see the notes after the results.", "structure": {"cell": {"a": 6.447, "b": 6.603, "c": 11.988}, "sites": [["In", "2a", 0, 0.0239, 0], ["In", "2b", 0.5, 0.2455, 0.3318], ["P", "2a", 0, 0.3619, 0.2941], ["P", "2a", 0, 0.3121, 0.8195], ["P", "2a", 0, 0.3952, 0.1158], ["P", "2b", 0.5, 0.1421, 0.9793], ["P", "2b", 0.5, 0.3209, 0.8247], ["P", "2b", 0.5, 0.3847, 0.1066], ["P", "4c", 0.251, 0.394, 0.568], ["P", "4c", 0.2528, 0.1831, 0.7172]], "relaxed_in": "r²SCAN+rVV10", "starting_structure": "a guess, made by putting other elements into another crystal's structure, and relaxing or resizing it with learned potentials"}, "values": {"mean_charges_e": {"In": 0.64, "P": -0.13}, "charges_of_unlike_sites_e": {"P1": -0.19, "P2": -0.14, "P3": -0.15, "P4": -0.23, "P5": -0.14, "P6": -0.16, "P7": -0.07, "P8": -0.07}, "mean_basin_volumes_Å3": {"In": 25.1, "P": 20.5}}, "ground_state": {"method": "r²SCAN+rVV10", "program": "our DFT code", "energy_above_hull_meV_per_atom": 103, "magnetic_order": "none"}, "notes_on_the_results": {"notes": ["The remaining notes are on the crystal's structure and ground state.", "The crystal's strongest bonds, judged by their lengths, formed layers before its relaxation, and now form a three-dimensional network.", "At its size, the gap in r²SCAN+rVV10 is typically 20 to 40% too narrow, by our tests, and can be under half the real one."]}, "run_times": {"this_property": ["Our DFT code, r²SCAN+rVV10 single point with Bader charges (24 atoms, 72 k-points): 21 s on 16 vCPUs (AMD EPYC)."]}}